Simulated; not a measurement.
{"formula": "Sr3Pt3Al2", "space_group": "Pnma", "property": "orbital make-up of the electronic states", "method": {"name": "r²SCAN, with Löwdin's projections of the states", "program": "our DFT code", "known_error": "In our tests on 61 crystals, our DFT code and VASP agreed within 0.05 eV on a centre and 1 point on a share nine times in ten, but another choice of orbitals often changes a share by 10 to 60% of itself, and typically moves a centre by 0.1 eV, or by 0.3 for an early metal's d and 0.7 for a metal's p."}, "notes": ["Our DFT code projects the states on free atoms' orbitals, made orthogonal by Löwdin's method, and our own script averages over energy, so counts and shares are approximate.", "A shell's centre is the mean energy of the middle 80% of its filled states, over all its element's atoms, and its marks are the means around their 10% and 90% points. Its count includes its share of the bonds, so a formally empty shell has one too.", "Energies are from the Fermi level, and states are counted down to −12 eV, or −17 for Al 3p. A shell may have gaps between its marks, so its centre is a mean and needn't be a level. Weight in a distant band can pull a mark far out, and the centre too.", "Densities of states are of both spins, and are converged to about 5%, except beside narrow peaks and in dips. Those at the Fermi level are averaged over about 0.1 eV, so beside a steep edge they take in its tail.", "The rest of the states lies in shells that aren't named, such as most elements' outer s, or in no orbital, as between the atoms. Most metals' empty p shells aren't projected on, so their neighbours' counts and shares take in part of that weight.", "The empty d shell of Sr is projected on for the shares, and not for the counts.", "The d shell of Sr is wide enough to take in part of the neighbours' states, so its weight at the Fermi level can be too high.", "These states are calculated without spin–orbit coupling, which would split Pt 5d."], "structure": {"cell": {"a": 8.081, "b": 15.017, "c": 6.418}, "sites": [["Sr", "4c", 0.16, 0.25, 0.1007], ["Sr", "8d", -0.0113, 0.6075, 0.353], ["Pt", "4c", 0.3082, 0.25, 0.5423], ["Pt", "8d", 0.1539, 0.0441, 0.1054], ["Al", "8d", 0.1443, 0.5919, 0.8742]], "relaxed_in": "r²SCAN", "starting_structure": "a guess, made by putting other elements into another crystal's structure, and relaxing or resizing it with learned potentials"}, "values": {"filled_shells": {"Pt 5d": {"electrons_per_atom": 9.3, "centre_eV": -3.16, "lower_mark_eV": -4.3, "upper_mark_eV": -2.4}, "Al 3p": {"electrons_per_atom": 2.4, "centre_eV": -2.8, "lower_mark_eV": -4.9, "upper_mark_eV": -0.4}}, "states_at_the_fermi_level_per_eV_per_atom": 0.3, "mean_states_per_eV_per_atom_in_ranges_from_the_fermi_level": {"−1.5 to 0 eV": 0.37, "−0.3 to 0 eV": 0.43, "0 to 0.3 eV": 0.4, "0 to 1.5 eV": 0.5}, "shares_at_the_fermi_level_percent": {"Sr 4d": 33, "Al 3p": 32, "Pt 5d": 14, "the rest": 22}, "states_at_the_fermi_level_per_eV_per_atom_of_its_element": {"Sr 4d": 0.26, "Pt 5d": 0.11, "Al 3p": 0.38}}, "ground_state": {"method": "r²SCAN", "program": "our DFT code", "energy_above_hull_meV_per_atom": 2, "magnetic_order": "none"}, "notes_on_the_results": {"notes": ["Within 1.5 eV of the Fermi level the density of states, per eV and atom and averaged over about 0.1 eV, is highest (0.67) at +1.25 eV. Within 1.5 eV of the Fermi level it is lowest (0.25) at −1.25 eV."]}, "run_times": {"this_property": ["Our DFT code, r²SCAN single point with density of states, 2 runs (32 atoms, 90 k-points, 400-point k-mesh for the density of states): 3.8 to 4.9 min each on 16 vCPUs (Intel Xeon).", "Of these, the runs added for the analysis of the shells (methods run: r²SCAN) used 79 vCPU-minutes.", "Of these, the runs added for the analysis of the Fermi level (methods run: r²SCAN) used 61 vCPU-minutes.", "A calculation may also rest on runs that weren't added for it."]}}